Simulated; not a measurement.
{"formula": "AgSiF6", "space_group": "P-1", "property": "a calculation that gave no result", "of": {"calculation": "magnetocrystalline anisotropy", "settings": {"functional": "r2SCAN", "self-consistent": false}}, "method": {"name": "magnetocrystalline anisotropy, for the crystal as relaxed in r²SCAN", "program": "dft"}, "notes": ["The remaining notes are on the crystal's structure and ground state.", "r²SCAN can choose the wrong magnetic order, or give one to a crystal that really has none."], "caution": "The crystal's structure or ground state is in some doubt; see the notes after the results.", "structure": {"cell": {"a": 4.832, "b": 4.94, "c": 5.177, "alpha": 114.98, "beta": 90.67, "gamma": 117.09}, "sites": [["Ag", "1a", 0, 0, 0], ["Si", "1f", 0.5, 0, 0.5], ["F", "2i", 0.1666, 0.6238, 0.3022], ["F", "2i", 0.2906, 0.1523, 0.7279], ["F", "2i", 0.4299, 0.1549, 0.2808]], "relaxed_in": "r²SCAN", "starting_structure": "a guess, made by putting other elements into another crystal's structure, and relaxing or resizing it with learned potentials"}, "ground_state": {"method": "r²SCAN", "program": "dft", "energy_above_hull_meV_per_atom": 4, "magnetic_order": "ferromagnetic", "kind_of_order_is_decided_in_this_method": false}, "notes_on_the_results": {"notes": ["The anisotropy is not settled, since second variation couldn't be solved, and self-consistent runs alone aren't made for an order of so low a symmetry. The finest k-mesh has 180 points, with a smearing of 0.05 eV.", "The remaining notes are on the crystal's structure and ground state.", "The magnetic order is undecided, since the lowest states are too close to rank with confidence.", "The gap depends on the order: in r²SCAN and on the same k-points, another state, with opposed spins and no net moment, has a gap that is 0.10 eV wider.", "Without a U, the gap in r²SCAN of a compound with moments on an open d shell can be several times too narrow."]}, "run_times": {"this_calculation": ["r²SCAN single point with force-theorem magnetic anisotropy, stopped by an error (8 atoms, 180 k-points, spin-polarised): 22 s on 16 vCPUs (AMD EPYC).", "r²SCAN single point (8 atoms, 180 k-points, spin-polarised): 39 s on 4 vCPUs (AMD EPYC).", "pymatgen, Ewald sums of magnetic dipoles: 1 s on 4 vCPUs (AMD EPYC).", "Together these used 8.5 vCPU-minutes."]}}